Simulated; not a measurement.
{"formula": "MnAl2Po4", "space_group": "I-42m", "property": "band gap", "method": {"name": "HSE06, without phonons or spin–orbit coupling", "program": "dft", "known_error": "In our tests on 44 magnetic insulators of 3d metals, HSE06 missed the measured gap, mostly an edge of absorption, by 0.7 eV on average, and was usually too wide."}, "notes": ["Whether the gap is direct is judged in the zone of the magnetic cell, which is twice as large as the crystal's primitive cell and folds its bands.", "Spin–orbit coupling, which is left out, may narrow or close this gap.", "In our tests on 27 insulators with polonium, it took 0.7 eV off the gap in the median, and up to 1.5.", "HSE06 with spin–orbit coupling isn't set up here for magnets.", "The remaining notes are on the crystal's structure and ground state.", "Nearly all the compounds of Po from which the hull is built are copies of like elements' compounds, so a missing competing phase is likelier than usual.", "The ground state's two gaps alone don't show whether spin–orbit coupling has inverted the bands.", "r²SCAN+rVV10 can choose the wrong magnetic order, or give one to a crystal that really has none."], "caution": "The crystal's structure or ground state is in some doubt; see the notes after the results.", "structure": {"cell": {"a": 6.13, "c": 12.653}, "sites": [["Mn", "2a", 0, 0, 0], ["Al", "4d", 0, 0.5, 0.25], ["Po", "8i", 0.2248, 0.2248, 0.3821]], "relaxed_in": "r²SCAN+rVV10", "starting_structure": "a guess, made by putting other elements into another crystal's structure, with its cell estimated from like compounds, by learned potentials and a fit to DFT's volumes"}, "values": {"band_gap_eV": 1.13, "gap_type": "direct", "least_direct_gap_eV": 1.13, "band_gap_with_spin_orbit_eV": null}, "ground_state": {"method": "r²SCAN+rVV10", "program": "dft", "energy_above_hull_meV_per_atom": 10, "band_gap_eV": 0.85, "band_gap_with_spin_orbit_eV": 0.35, "magnetic_order": "antiferromagnetic"}, "notes_on_the_results": {"notes": ["The remaining notes are on the crystal's structure and ground state.", "The crystal lies 10 meV per atom above another structure of this formula, one built by analogy with a form of MnIn₂Te₄, in space group I-4."]}, "run_times": {"this_property": ["HSE06 single point with band energies (14 atoms, 16 k-points, bands at 5 k-points, spin-polarised): 5.0 min on 16 vCPUs (Intel Xeon).", "HSE06 single point (14 atoms, 16 k-points, spin-polarised): 87 s on 16 vCPUs (Intel Xeon).", "Together these used 1.7 vCPU-hours."]}}